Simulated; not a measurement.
{"property": "local vibrational modes of a defect", "host": "anatase TiO₂", "formula": "TiO2", "defect": "Al on a site of Ti paired with N on a site of O", "symbol": "Al_Ti–N_O", "charge": "+4", "space_group_of_the_host": "I4_1/amd", "series": ["Local modes of N on a site of O paired with another defect, in anatase TiO₂", "Local modes of Al_Ti–N_O in anatase TiO₂, by charge", "Local modes of Al_Ti–N_O(+4) across hosts"], "method": "Every value is calculated by DFT, and not measured, in the plane-wave PAW program VASP 6.6.1, and is in the meta-GGA r²SCAN unless it's under another method's name. The cell has 72 sites, on the lattice of r²SCAN in our DFT code, with one mean-value k-point, a cutoff of 500 eV and the PAW files Al, N_GW_new, O_GW_new and Ti_sv_GW. Its charge has a uniform background, and its forces no correction for that. Each run began with a rough one in PBEsol, from neutral atoms, whose mismatch in charge can set off a BRMIX warning there. The form and spin that it starts from were the lowest at this charge in HSE06, in a search of many sites, shapes and spins in our DFT code, on an earlier build, in which this charge is stable for some Fermi levels. That leaves out states whose carrier spreads into the host's bands. Such a search misses a lower form in about 4% of cases. r²SCAN relaxed that start, and moved each light atom (N#1 and Al#2) by ±0.02 Å along three axes. The other force constants began as the perfect supercell's in r²SCAN, with guessed springs for new bonds. Those that a local mode needs were then calculated, by further moves along it, until at least 95% of it lay along calculated moves. That analysis is by our own code. To compare methods, the screened hybrid HSE06 and the GGAs PBEsol and RPBE were each set to relax the defect in that cell, and to move it there along the highest of those modes, up to three (only the highest of a degenerate set), allowing for a small change in their shape. All keep that one lattice. Each method's own would change its values. There is no dispersion term, spin–orbit coupling, temperature or zero-point expansion of the lattice.", "lab_check": "For modes of heavier atoms, r²SCAN passed a check against 45 measured lines in semiconductors, with none in an oxide. It found no mode for one. Its harmonic values of the rest were 2.0% off on average and 9% at worst, and its changes between defects in one host were 8% off, with the right sign in 269 of the 270 that were over 3%. HSE06 was about 2% off, and PBEsol and RPBE 3 to 4% too low. Over both H and heavier atoms, 45 isotope shifts were 4.6% off. Most of the measured lines were read in abstracts, reviews and tables, and no mode in a gap of the host's bands was among them.", "known_error": "In 95 defects in oxides, nitrides and other crystals with wide gaps, a cell of about twice this size changed local modes by 0.5% on average and 2.6% at most, but for one that relaxed otherwise. A 2×2×2 k-mesh changed those of about 120 defects by 0.2% on average and 3% at most. Harder PAW files at 950 eV changed 115 defects' modes by 0.5% on average and 7% at most. Moving every atom changed three defects' by at most 0.2%. A mode near a band's edge can count as local in one cell and not in another, and one can be missed if it's weakly localised, above all in a gap, or if it lies mostly on a displaced neighbour. Under 1,000 cm⁻¹ HSE06's values, which come from its forces, are now and then rough. ", "definitions": "A local mode here lies outside the perfect crystal's phonon bands (over 1% above their top, or in a gap and 2.5% clear of them), and has at least 30% of its kinetic energy on the light atoms and their neighbours. The defect's other atoms may have modes of their own, which are given apart, and only where they were calculated and lie over 2% above the bands. The point group is that of the atoms within about 3 Å of the defect, to 0.05 Å. Modes that it makes degenerate are given as one, at their mean, since the cell's shape and its k-points can split them, and can lower the point group too. Wavenumbers are harmonic unless they're called anharmonic, and are for each element's commonest isotope. Whether a mode shows in infrared absorption or Raman scattering isn't calculated. A light atom's force constants and own wavenumbers are with every other atom held, along its three principal axes, and aren't lines of a spectrum. Its quartiles are those of the wavenumbers among which its kinetic energy along that axis is shared once all atoms move. Inside the host's bands these are rough, since they rest mostly on the perfect crystal's force constants, and are no sharp lines. A small v is a vacancy.", "notes": ["In the search r²SCAN preferred a somewhat different structure, so in r²SCAN this one may be metastable.", "HSE06 gave no result. Its relaxation stopped with forces of 0.10 eV/Å."], "structure_in_r²SCAN": {"shape": "One N lies between the sites, with 2 O at 1.26 to 1.27 Å and 1 Ti at 2.71 Å. One Al lies 0.31 Å from a 6-fold site of Ti, with 5 O at 1.74 to 2.03 Å. A 3-fold site of O is empty, 1.99 Å from the N and 2.20 Å from the Al. Those two atoms are 2.74 Å apart. Of the host's other atoms, these have drawn apart: Ti–O from 1.93 to 2.53 Å and O–Ti from 1.99 to 2.63 Å.", "point_group": "C1", "atoms_Å": {"N#1": "0.000 0.000 0.000", "Al#2": "2.089 1.763 0.128", "O#3": "-1.220 -0.310 0.038", "O#4": "0.121 1.260 0.084", "O#5": "1.861 3.443 -0.273", "O#6": "3.796 1.421 0.464", "O#7": "2.032 1.340 -1.640", "O#8": "1.817 1.498 1.907", "Ti#9": "-2.087 1.722 0.099", "O#10": "-3.791 1.401 0.502"}, "largest_force_left_eV/Å": 0.006}, "electrons_in_r²SCAN": {"net_spin_μB": 0, "least_gap_within_one_spin_at_the_k_point_eV": 2.41, "energies_of_other_net_spins_above_it_unrelaxed_eV": {"2 μB": 2.48}}, "top_of_the_host's_phonon_bands_in_r²SCAN": "886 cm⁻¹, from the force constants of a perfect cell of 162 sites. Those lack the long-range field of the longest longitudinal optical waves, which may lie higher, or in a gap. Without that field a gap among the optical bands can also close, and a mode in it then isn't listed.", "local_modes": [{"r²SCAN_wavenumber_cm⁻¹": 1325, "degeneracy": 1, "lies": "50% above the host's phonon bands", "shares_of_its_kinetic_energy": {"N#1": 0.55, "O#3": 0.29, "O#4": 0.16}, "moves_for_a_longest_of_1": {"N#1": "0.87 -0.49 -0.07", "O#3": "-0.68 -0.08 0.03", "O#4": "-0.05 0.50 0.04"}, "changes_of_bonds_with_those_moves": {"N#1–O#3": 1.41, "N#1–O#4": 0.89, "N#1–Ti#9": 1.0}, "direction_of_N#1's_move": "86° from the c axis", "isotopes_in_r²SCAN": [{"change": "¹⁵N in place of ¹⁴N at N#1", "wavenumber_cm⁻¹": 1300, "shift_cm⁻¹": -24.1}], "by_method_cm⁻¹": {"r²SCAN": 1325, "PBEsol": 1300, "RPBE": 1283}, "methods'_range_as_%_of_their_mean": 3.2}, {"r²SCAN_wavenumber_cm⁻¹": 1250, "degeneracy": 1, "lies": "41% above the host's phonon bands", "motion": "N#1 moves to and fro between O#3 and O#4, lengthening one distance as it shortens the other: an asymmetric stretch.", "shares_of_its_kinetic_energy": {"N#1": 0.62, "O#4": 0.24, "O#3": 0.12}, "moves_for_a_longest_of_1": {"N#1": "-0.50 -0.86 -0.04", "Al#2": "0.05 0.02 0.00", "O#3": "0.37 0.16 -0.02", "O#4": "0.05 0.58 0.02", "O#8": "-0.03 0.00 -0.04"}, "changes_of_bonds_with_those_moves": {"N#1–O#3": -1.1, "N#1–O#4": 1.49, "N#1–Ti#9": 0.17, "Al#2–O#4": -0.14}, "direction_of_N#1's_move": "88° from the c axis", "isotopes_in_r²SCAN": [{"change": "¹⁵N in place of ¹⁴N at N#1", "wavenumber_cm⁻¹": 1224, "shift_cm⁻¹": -26.0}, {"change": "¹⁸O in place of ¹⁶O at O#4", "wavenumber_cm⁻¹": 1231, "shift_cm⁻¹": -18.7}], "by_method_cm⁻¹": {"r²SCAN": 1250, "PBEsol": 1241, "RPBE": 1215}, "methods'_range_as_%_of_their_mean": 2.8}, {"r²SCAN_wavenumber_cm⁻¹": 924, "degeneracy": 1, "lies": "4% above the host's phonon bands, but so near them that the longest longitudinal optical waves, which the cell lacks, may reach it", "shares_of_its_kinetic_energy": {"O#4": 0.39, "O#3": 0.37, "N#1": 0.11, "O#10": 0.05}, "moves_for_a_longest_of_1": {"N#1": "0.46 -0.35 -0.03", "Al#2": "0.08 -0.04 0.02", "O#3": "0.33 0.92 0.04", "O#4": "-0.86 -0.50 -0.01", "O#5": "-0.01 0.11 -0.01", "O#7": "0.01 -0.04 -0.06", "Ti#9": "-0.06 0.04 0.01", "O#10": "0.36 0.05 -0.05"}, "changes_of_bonds_with_those_moves": {"N#1–O#3": -0.19, "N#1–O#4": -0.27, "N#1–Ti#9": 0.65, "Al#2–O#5": 0.16, "Al#2–O#6": -0.11, "Al#2–O#4": 1.03}, "isotopes_in_r²SCAN": [{"change": "¹⁵N in place of ¹⁴N at N#1", "wavenumber_cm⁻¹": 920, "shift_cm⁻¹": -3.7}], "by_method_cm⁻¹": {"r²SCAN": 924, "PBEsol": 898, "RPBE": 903}, "methods'_range_as_%_of_their_mean": 2.9}, {"r²SCAN_wavenumber_cm⁻¹": 897, "degeneracy": 1, "lies": "1% above the host's phonon bands, but so near them that the longest longitudinal optical waves, which the cell lacks, may reach it", "motion": "It's mostly a motion of other atoms, with under a tenth of its kinetic energy on N#1 and Al#2.", "shares_of_its_kinetic_energy": {"O#5": 0.45, "Al#2": 0.08, "O#10": 0.07, "O#7": 0.04}, "moves_for_a_longest_of_1": {"N#1": "0.00 -0.06 -0.01", "Al#2": "0.05 -0.29 0.13", "O#5": "-0.07 0.99 -0.12", "O#6": "0.09 0.00 0.00", "O#7": "0.00 -0.18 -0.24", "Ti#9": "0.07 -0.04 0.00", "O#10": "-0.38 -0.04 0.03"}, "changes_of_bonds_with_those_moves": {"Al#2–O#5": 1.31, "Al#2–O#7": 0.34, "Al#2–O#8": -0.13}, "isotopes_in_r²SCAN": [{"change": "¹⁸O in place of ¹⁶O at O#5", "no_value": "It then mixes with other modes, or no longer counts as local."}]}], "light_atoms_in_r²SCAN": [{"atom": "N#1", "neighbours_Å": {"O#3": 1.26, "O#4": 1.269, "Ti#9": 2.707}, "principal_axes": [{"axis": "-0.87 0.48 0.07", "force_constant_eV/Å²": 56.6, "own_wavenumber_cm⁻¹": 1049, "quartiles_cm⁻¹": [350, 1320, 1320]}, {"axis": "0.49 0.87 0.04", "force_constant_eV/Å²": 51.5, "own_wavenumber_cm⁻¹": 1000, "quartiles_cm⁻¹": [230, 1250, 1250]}, {"axis": "0.04 -0.07 1.00", "force_constant_eV/Å²": 4.79, "own_wavenumber_cm⁻¹": 305, "quartiles_cm⁻¹": [210, 270, 370]}]}, {"atom": "Al#2", "neighbours_Å": {"O#5": 1.742, "O#6": 1.773, "O#7": 1.819, "O#8": 1.819, "O#4": 2.032}, "principal_axes": [{"axis": "0.35 -0.59 0.73", "force_constant_eV/Å²": 32.2, "own_wavenumber_cm⁻¹": 570, "quartiles_cm⁻¹": [400, 550, 640]}, {"axis": "-0.37 0.63 0.68", "force_constant_eV/Å²": 22.2, "own_wavenumber_cm⁻¹": 473, "quartiles_cm⁻¹": [280, 410, 620]}, {"axis": "0.86 0.51 0.00", "force_constant_eV/Å²": 18.7, "own_wavenumber_cm⁻¹": 434, "quartiles_cm⁻¹": [300, 360, 490]}]}], "bonds_by_method_Å": {"mean from N#1 to O#3 and O#4": {"r²SCAN": 1.264, "PBEsol": 1.269, "RPBE": 1.276}, "mean from Al#2 to O#5 and O#6": {"r²SCAN": 1.758, "PBEsol": 1.767, "RPBE": 1.762}}, "host_crystal": {"primitive_cell_Å": ["-3.7775 0.0000 0.0000", "0.0000 -3.7775 0.0000", "1.8888 1.8888 4.7904"], "supercell_matrices": {"72 sites": [[-1, -1, -2], [-2, 2, 0], [3, 1, 1]]}}, "run_times": ["r²SCAN relaxation, force constants and local modes, in VASP, in the small cell (72 atoms): 8,758 s on 16 vCPUs (AMD EPYC).", "another method's or cell's relaxation and displacements, in VASP, with no result: 6,292 s on 32 vCPUs (Intel Xeon).", "PBEsol relaxation and displacements, in VASP, in the small cell (72 atoms): 2,357 s on 16 vCPUs (AMD EPYC).", "RPBE relaxation and displacements, in VASP, in the small cell (72 atoms): 1,630 s on 16 vCPUs (Intel Xeon).", "r²SCAN single point at another spin, in VASP, in the small cell (72 atoms): 324 s on 16 vCPUs (AMD EPYC)."]}